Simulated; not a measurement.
{"reaction": "NiCl2 + H → NiCl + HCl", "what": "Abstraction in the gas: H takes Cl from Ni.", "about": "One reaction of two uncharged molecules in the gas. The first is a precursor for atomic layer or chemical vapour deposition, a fragment of one or the product of its earlier exchanges, and the other a co-reactant, etchant, by-product or radical that it may meet. Such reactions run where doses overlap, and are only analogues of those on a surface. The reaction was listed by rule, so the same pair may react faster in another way, and its molecules may never have been made. Each is taken as a monomer, though some, such as BH3 and many of Al's, dimerise. Formulas show which atoms are joined, and no multiple bonds.", "method": {"program": "PySCF 2.15.1, in Gaussian basis sets with density fitting. Elements beyond Kr have scalar-relativistic core potentials, and lighter ones no relativity.", "search": "The learned potential OrbMol-v2 searched each molecule's shapes, conformers and spins. It sought the path from random guesses with the bonds half made, and by drawing the free molecules together, and followed each saddle down on both sides. Isomers of one complex are taken to interconvert freely.", "structures": "The lowest few forms of each molecule and the lowest path's saddles were relaxed in ωB97X-D3(BJ), in def2-TZVP with def2-SVP on C and H. So were that path's intermediates, and the reactants' complex and the deepest one where the potential binds them by over 34 kJ/mol, in one whole spin. That functional also gave the harmonic vibrations (by finite differences), the dipoles, the Mayer bond orders and the Hirshfeld charges, whose free atoms are spherical, spin-restricted Hartree–Fock ones.", "energies": "Single points on those structures in def2-TZVPD, with no counterpoise correction. ωB97M-V is the main method, and each molecule has the spin that is lowest in it. Open shells are unrestricted, and so is a singlet saddle, pair's complex or molecule with a partly filled d shell, where ωB97X-D3(BJ) finds that lower. Those states were tested for stability only in that functional, from which the others start. The d⁰ molecules of Cr, Ru and Os were tested too, unless a doubt says otherwise, but are taken as open shells only where all four functionals prefer that by 8 kJ/mol or more, since exact exchange favours it. Other singlet molecules are restricted and untested. r²SCAN has no exact exchange, and usually puts barriers too low. Spin–orbit coupling is left out, but for the levels of free O, OH and halogen atoms, which are from separate first-order PBE0 runs in our DFT code.", "CCSD(T)": "On restricted Hartree–Fock orbitals with a frozen core, in def2-TZVPP, plus MP2's change on going to def2-QZVPP. It isn't extrapolated to a complete basis. Transition metals' outer s and p shells, and the d shells of Ga to Br and In to I, are correlated in these valence bases with no counterpoise correction, which overbinds their saddles and complexes (by up to 26 kJ/mol, or 39%, in a few tests in MP2).", "thermal_terms": "Ideal gases at 1 bar, of rigid rotors with unscaled harmonic vibrations, each in one conformer. The entropy of modes under about 100 cm⁻¹ is damped by Grimme's formula. All the methods share these terms.", "rates": "Transition-state theory from the free reactants over each saddle, with Eckart's tunnelling. That is in series with their meeting, as hard spheres 5 Å across, and with the products' parting, by detailed balance with such a meeting (or for a single product, with its falling apart at kT/h). They're forward rates, in the limit of high pressure, with any complex in a steady state. An error of 10 kJ/mol changes one eightfold at 300 °C. The shared entropies' error can be tenfold too, and isn't in the spread."}, "known_errors": ["Against measurements on small molecules, ωB97M-V missed three of our five marks. Its reaction enthalpies are off by 7 kJ/mol on average (8%) in 27 cases with no transition metal, which passed, and by 20 (24%) in 14 with one, which missed. Its 16 rates of abstraction are off threefold on average, which passed. Its 12 other rates are off twentyfold, and their changes between like cases by 106%, which missed. The worst are its only two of transition metals: Ti(NMe2)4 with NH3 is ten million times too slow, for no known reason, and Fe(CO)4 with H2, which changes spin, 20,000 times too fast. Its 20 activation energies are off by 7 kJ/mol (42%), which missed. In that order CCSD(T), which lacks that Ti case, is off by 6%, 16%, elevenfold, eightfold and 21%. Four more cases have no calculated rate. Nearly all the rates are of silanes and germanes, and none is of Mo, W, Ru, Rh or Ir, nor of an exchange between centres, a silylation, an addition to an oxo or a transfer of O.", "In 47 random cases with a rate, most of them small, a separate search from other random starts gave one over ten times higher in 1 (2%), by 300,000 times, and over ten times lower in 2.", "DFT refines only the potential's lowest saddle for a stage, unless that fails. "], "molecules": {"NiCl2": {"spin": "triplet", "reacting_bonds": ["Ni–Cl 2.07 Å, order 1.15"], "charges_e": ["Ni +0.41"], "dipole_D": 0.01, "symmetry_number": 2}, "H": {"spin": "doublet", "dipole_D": 0.0, "symmetry_number": 1}, "NiCl": {"spin": "doublet", "charges_e": ["Ni +0.33"], "dipole_D": 5.6, "symmetry_number": 1}, "HCl": {"spin": "singlet", "reacting_bonds": ["H–Cl 1.28 Å, order 0.99"], "dipole_D": 1.26, "symmetry_number": 1}}, "reaction_enthalpy_at_298_K_kJ_mol": {"ωB97M-V": -84.3, "PW6B95-D3(BJ)": -77.4, "PBE0-D3(BJ)": -62.8, "r²SCAN-D4": -24.6, "CCSD(T)": -69.2, "range": "59.7 kJ/mol, 94% of their mean size", "signs": "agree"}, "of_which_zero_point_kJ_mol": 14.0, "reaction_entropy_at_298_K_J_mol_K": 30.4, "ωB97M-V_reaction_free_energy_at_1_bar_kJ_mol": {"100 °C": -96.0, "200 °C": -99.4, "300 °C": -102.5, "400 °C": -105.5}, "paths": [{"whole_spin": "doublet", "tries": 264, "path": "The lowest found. A lower one may exist.", "stages": [{"saddle_between": "the reactants' complex and the products' complex, by descents in DFT", "imaginary_mode_cm-1": "441i", "enthalpy_over_the_free_reactants_at_298_K_kJ_mol": {"ωB97M-V": -135.6, "PW6B95-D3(BJ)": -137.0, "PBE0-D3(BJ)": -134.8, "r²SCAN-D4": -162.0, "CCSD(T)": -164.8, "range": "30.0 kJ/mol, 20% of their mean size", "signs": "agree"}, "of_which_zero_point_kJ_mol": 12.5, "entropy_at_298_K_J_mol_K": -92.3, "parting": ["Ni–Cl 2.07 Å, order 0.95"], "forming": ["H–Cl 1.94 Å, order 0.22"], "other_bonds_between_the_two": ["Ni–H 1.43 Å, order 0.72"], "charge_on_the_first_reactants_atoms_e": -0.08, "spin_on_them": 1.07, "structure_Å": "Ni 0.00 0.00 0.00; Cl -0.84 1.28 -1.38; Cl 0.92 -1.40 1.23; H 0.67 -1.07 -0.67"}], "lowest_complexes_found": [{"what": "the products' complex", "enthalpy_over_the_free_reactants_at_298_K_kJ_mol": {"ωB97M-V": -164.6, "PW6B95-D3(BJ)": -156.6, "PBE0-D3(BJ)": -148.2, "r²SCAN-D4": -128.2, "range": "36.4 kJ/mol, 24% of their mean size", "signs": "agree"}, "entropy_at_298_K_J_mol_K": -76.2, "parting": ["Ni–Cl 2.23 Å, order 0.48"], "forming": ["H–Cl 1.29 Å, order 0.94"], "charge_on_the_first_reactants_atoms_e": -0.17, "spin_on_them": 1.0}, {"what": "the reactants' complex", "enthalpy_over_the_free_reactants_at_298_K_kJ_mol": {"ωB97M-V": -136.3, "PW6B95-D3(BJ)": -137.6, "PBE0-D3(BJ)": -135.2, "r²SCAN-D4": -169.0, "range": "33.8 kJ/mol, 23% of their mean size", "signs": "agree"}, "entropy_at_298_K_J_mol_K": -93.6, "parting": ["Ni–Cl 2.06 Å, order 1.06"], "forming": ["H–Cl 2.48 Å, order 0.08"], "other_bonds_between_the_two": ["Ni–H 1.40 Å, order 0.82"], "charge_on_the_first_reactants_atoms_e": -0.08, "spin_on_them": 1.08}]}], "rates": {"°C": [100, 200, 300, 400], "log10_rate_constant_cm3_per_molecule_and_s": {"ωB97M-V": [-8.7, -8.6, -8.6, -8.5], "PW6B95-D3(BJ)": [-8.7, -8.6, -8.6, -8.5], "PBE0-D3(BJ)": [-8.7, -8.6, -8.6, -8.5], "r²SCAN-D4": [-8.7, -8.6, -8.6, -8.5], "CCSD(T)": [-8.7, -8.6, -8.6, -8.5], "range": [0.0, 0.0, 0.0, 0.0]}, "ωB97M-V_log10_chance_per_collision": [0.0, 0.0, 0.0, 0.0], "ωB97M-V_limited_at_300_°C_by": "the reactants' meeting, so this is only a ceiling, and the need to line up can make the real rate far lower", "ωB97M-V_tunnelling_factor_at_the_highest_saddle": [1.0, 1.0, 1.0, 1.0]}, "doubts": ["Some of these results are doubtful; see the notes after them."], "notes_on_the_results": {"doubts": ["Its highest saddle lies below the free reactants in electronic energy, where transition-state theory overstates the rate. No barrier was sought on the way into the complex before it."]}, "run_times": ["search over shapes, conformers and spins, with the learned potential OrbMol-v2, 3 runs (2 to 3 atoms): 10 to 12 s each on 4 vCPUs (AMD EPYC, Intel Xeon).", "ωB97X-D3(BJ) relaxations and vibrations, and single points in four functionals, in PySCF, 2 runs (2 to 3 atoms): 50 to 596 s each on 16 vCPUs (AMD EPYC).", "ωB97X-D3(BJ) relaxations and vibrations, and single points in four functionals, in PySCF, 2 runs (1 to 2 atoms): 3 to 8 s each on 4 vCPUs (AMD EPYC).", "search for a reaction's path, with the learned potential OrbMol-v2, 2 runs (4 atoms): 84 to 125 s each on 16 vCPUs (AMD EPYC).", "ωB97X-D3(BJ) saddle search and vibrations, and single points in four functionals, in PySCF (4 atoms): 596 s on 4 vCPUs (Intel Xeon).", "ωB97X-D3(BJ) relaxation of a complex, its vibrations, and single points in four functionals, in PySCF, 2 runs (4 atoms): 224 to 770 s each on 4 vCPUs (AMD EPYC).", "CCSD(T) in a triple-zeta basis, and MP2 in that and a quadruple-zeta one, in PySCF, 2 runs (3 to 4 atoms): 410 to 652 s each on 8 vCPUs (AMD EPYC).", "CCSD(T) in a triple-zeta basis, and MP2 in that and a quadruple-zeta one, in PySCF, 3 runs (1 to 2 atoms): 2 to 220 s each on 4 vCPUs (AMD EPYC)."]}